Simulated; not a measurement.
{"material": "amorphous Sb₁₃Ge₁₂As₆Se₆₉", "family": "chalcogenide glasses", "design": {"Ge": 12, "As": 6, "Sb": 13, "Si": 0, "Ga": 0, "chalcogens": {"Se": 100}}, "nominal_atomic_percent": {"Sb": 13, "Ge": 12, "As": 6, "Se": 69.0}, "method": "One small cell of this glass, which a learned potential quenched from the melt. r²SCAN-D3 in the DFT code relaxed the atoms without spin, in a cell whose volume the potential had set, and HSE06 was run on the result. A gap lies between a cell's highest filled and lowest empty levels at Γ. The gap without tail states leaves about four orbitals per hundred atoms out of each band. The formation energy is from the elements' crystals, with no correction. The quench is many orders of magnitude faster than any real melt's, and the glass has no hydrogen or pores, so a deposited film may be denser or lighter. This composition may crystallise or unmix when it is really melted. In tests r²SCAN-D3 lowered the potential's resting cells by 20 to 75 meV/atom, so the potential's structures are approximate.", "check_against_measurements": "None of these values has been checked against measurements.", "atoms_in_the_cell": {"As": 4, "Ge": 10, "Sb": 10, "Se": 55}, "shows_crystalline_order": false, "formation_energy_ev_per_atom": -0.126, "relaxation": {"converged": true, "steps": 27, "energy_change_ev": -2.425, "largest_force_left_ev_per_angstrom": 0.047}, "structure_from_the_learned_potential": {"cubic_cell_side_angstrom": 13.504, "positions_angstrom": {"As": [[4.824, 2.644, 4.966], [3.265, 0.774, 2.107], [5.982, 6.974, 8.465], [7.925, 0.431, 9.835]], "Ge": [[10.936, 12.145, 3.206], [7.577, 7.251, 5.347], [7.445, 3.997, 3.485], [3.121, 2.578, 8.121], [11.72, 4.207, 8.497], [0.178, 2.643, 6.025], [0.542, 7.079, 0.838], [0.542, 2.559, 10.945], [3.856, 7.942, 1.297], [8.606, 11.18, 11.219]], "Sb": [[11.555, 5.255, 12.059], [7.755, 5.614, 11.474], [12.898, 5.528, 4.396], [1.386, 10.782, 8.655], [13.501, 8.793, 5.764], [3.45, 0.315, 12.153], [7.704, 10.618, 3.492], [5.629, 13.24, 6.996], [11.02, 9.742, 0.166], [7.047, 2.621, 13.458]], "Se": [[11.341, 7.347, 5.678], [10.859, 9.795, 2.788], [5.588, 5.075, 9.788], [2.701, 12.422, 0.706], [1.62, 1.061, 7.063], [2.617, 5.926, 1.069], [2.7, 8.551, 11.366], [7.187, 2.754, 5.511], [4.485, 9.054, 12.786], [5.31, 7.357, 4.587], [12.335, 12.002, 13.363], [7.995, 6.148, 7.412], [5.315, 11.818, 3.829], [11.246, 0.005, 1.268], [11.604, 11.35, 6.605], [2.354, 3.818, 10.046], [0.762, 9.38, 1.474], [8.782, 5.985, 3.712], [10.9, 6.101, 9.595], [9.998, 13.017, 10.739], [13.365, 7.137, 12.056], [11.421, 1.758, 5.993], [4.006, 9.865, 6.303], [1.425, 10.529, 11.371], [12.708, 12.451, 4.803], [8.919, 9.33, 9.741], [0.787, 3.162, 3.835], [8.548, 10.57, 13.496], [5.627, 0.198, 2.438], [4.926, 1.308, 9.004], [8.751, 2.79, 1.91], [12.627, 12.117, 8.575], [11.972, 2.246, 9.789], [3.86, 4.225, 6.54], [2.758, 9.465, 2.729], [8.15, 13.046, 7.614], [5.097, 4.043, 3.001], [8.901, 12.826, 4.153], [3.389, 2.359, 0.254], [5.008, 10.937, 8.144], [6.206, 5.067, 13.487], [8.237, 9.504, 5.785], [5.974, 7.617, 2.333], [0.244, 4.694, 7.338], [6.521, 12.206, 10.797], [0.023, 3.366, 13.071], [1.106, 0.252, 11.04], [2.127, 11.189, 5.855], [0.486, 8.388, 8.287], [10.167, 3.612, 6.779], [12.153, 6.151, 1.93], [6.829, 8.413, 10.348], [1.543, 6.904, 4.781], [9.632, 6.625, 13.225], [8.764, 3.164, 11.563]]}}, "structure_relaxed_by_dft": {"cubic_cell_side_angstrom": 13.504, "positions_angstrom": {"As": [[5.021, 2.546, 4.835], [3.454, 0.979, 2.11], [6.088, 7.537, 8.691], [7.793, 0.88, 9.741]], "Ge": [[10.773, 12.038, 3.016], [7.409, 7.166, 5.411], [7.689, 3.944, 3.519], [3.054, 2.646, 7.772], [11.785, 4.11, 8.668], [13.318, 2.581, 5.972], [0.513, 7.44, 1.031], [0.805, 2.512, 10.897], [3.914, 8.249, 1.403], [8.332, 11.631, 11.213]], "Sb": [[11.317, 5.088, 12.546], [7.884, 5.157, 11.197], [12.939, 5.731, 4.383], [1.376, 10.848, 8.626], [0.128, 8.927, 5.617], [2.778, 12.865, 12.825], [7.563, 10.433, 3.339], [5.542, 13.149, 7.018], [10.475, 9.749, 13.372], [8.198, 2.084, 0.134]], "Se": [[11.424, 7.492, 5.557], [10.732, 9.71, 2.467], [5.427, 6.049, 10.421], [1.439, 13.294, 1.52], [1.551, 1.121, 6.682], [2.6, 6.346, 0.965], [3.29, 8.45, 11.308], [7.343, 2.667, 5.472], [4.771, 9.264, 12.909], [5.186, 6.967, 4.551], [12.04, 11.849, 13.079], [7.579, 6.065, 7.478], [5.245, 11.595, 3.834], [11.173, 13.398, 1.092], [11.525, 11.239, 6.49], [2.408, 3.851, 9.725], [0.582, 9.544, 2.127], [8.78, 6.056, 3.826], [11.238, 5.938, 9.998], [9.809, 13.404, 10.739], [13.339, 7.876, 12.263], [11.106, 1.647, 6.303], [4.181, 9.882, 6.579], [1.291, 9.663, 11.808], [12.544, 12.397, 4.609], [9.071, 9.941, 9.723], [13.486, 3.238, 3.716], [8.179, 10.943, 13.461], [5.325, 12.936, 1.839], [4.649, 1.262, 8.846], [9.436, 3.145, 2.164], [12.607, 12.178, 8.301], [12.416, 2.032, 9.546], [3.906, 4.229, 6.211], [2.841, 9.791, 2.844], [8.062, 13.325, 7.622], [5.435, 3.722, 2.745], [8.728, 12.677, 3.984], [3.977, 1.609, 13.353], [5.141, 11.006, 8.448], [6.432, 3.794, 12.842], [7.999, 9.441, 5.723], [5.949, 7.486, 2.358], [0.056, 4.665, 7.109], [6.297, 12.779, 10.876], [0.375, 3.684, 12.811], [1.267, 0.149, 10.889], [2.34, 11.314, 6.199], [0.499, 8.492, 8.171], [10.025, 3.559, 7.184], [12.26, 6.04, 1.807], [7.55, 8.295, 10.454], [1.628, 6.886, 4.698], [9.067, 6.47, 13.089], [10.173, 2.763, 12.081]]}}, "run_times": ["a learned potential's quench at 0.5 K/ps in LAMMPS, 4 melts to a run, 4 runs (400 atoms): 7,267 to 7,299 s each on 4 vCPUs (AMD EPYC).", "a learned potential's quench of 6 small cells in LAMMPS (83 atoms): 319 s on 4 vCPUs (AMD EPYC).", "r²SCAN-D3 relaxation, 6 runs (79 to 83 atoms): 267 to 643 s each on 16 vCPUs (AMD EPYC, Intel Xeon).", "r²SCAN-D3 single point, 6 runs (79 to 83 atoms): 8 to 34 s each on 16 vCPUs (AMD EPYC, Intel Xeon).", "HSE06 single point, 6 runs (79 to 83 atoms): 30 to 49 s each on 16 vCPUs (AMD EPYC, Intel Xeon)."]}